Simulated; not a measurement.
{"formula": "Ca2Pd3As3", "space_group": "Immm", "property": "plasma frequency and Fermi velocity", "method": {"name": "r²SCAN", "program": "The DFT code and BoltzTraP2 26.3.1", "known_error": "In our tests on 28 metals, its plasma frequencies missed the measured ones by 13% in the median and were mostly too high, most of all in the magnets Fe and FeSn, at 1.7 and 2.6 times the measured."}, "notes": ["BoltzTraP2 interpolated the bands from 2403 irreducible k-points. The sums over the Fermi surface are at 300 K, without spin–orbit coupling. The plasma frequency is Drude's, unscreened. All electrons are taken to have one mean free path λ, which isn't calculated. Correlations that make electrons heavier are left out."], "structure": {"cell": {"a": 4.142, "b": 4.282, "c": 35.629}, "sites": [["Ca", "4i", 0, 0, 0.1765], ["Ca", "4j", 0.5, 0, 0.4295], ["Pd", "2a", 0, 0, 0], ["Pd", "2c", 0.5, 0.5, 0], ["Pd", "4j", 0.5, 0, 0.11], ["Pd", "4j", 0.5, 0, 0.2474], ["As", "4i", 0, 0, 0.2891], ["As", "4i", 0, 0, 0.3585], ["As", "4j", 0.5, 0, 0.0417]], "relaxed_in": "r²SCAN", "starting_structure": "a guess, made by putting other elements into another crystal's structure, and relaxing or resizing it with learned potentials"}, "values": {"plasma_frequency_eV": 3.1, "rms_fermi_velocity_1e5_m_per_s": 4.64, "resistivity_times_mean_free_path_1e-16_ohm_m2": 26.3, "lowest_plasma_frequency_eV": 2.03, "highest_plasma_frequency_eV": 3.7, "resistivity_times_mean_free_path_along_best_axis_1e-16_ohm_m2": 18.7, "resistivity_times_mean_free_path_along_worst_axis_1e-16_ohm_m2": 54.4}, "ground_state": {"method": "r²SCAN", "program": "dft", "energy_above_hull_meV_per_atom": 0, "magnetic_order": "none"}, "notes_on_the_results": {"notes": ["The plasma frequency is 3.70 eV along b, 3.32 along a and 2.03 along c, with a root mean square of 3.10. On their own k-mesh, these sums have 0.34 states per eV and atom at the Fermi level.", "The resistivity times λ is 18.7 × 10⁻¹⁶ Ω m² along b, 23.8 along a and 54.4 along c, with a harmonic mean of 26.3."]}, "run_times": {"this_property": ["r²SCAN single point with band energies, 11 runs (16 atoms, 160 k-points): from 14 s (bands at 57 k-points) to 79 s (bands at 866 k-points) on 16 vCPUs (AMD EPYC), summing to 9.6 min.", "BoltzTraP2, band interpolation and Boltzmann transport, 5 runs (16 atoms, 7 bands): from 4 s (354 irreducible k-points) to 32 s (2,403 irreducible k-points) on 4 vCPUs (Intel Xeon), summing to 53 s.", "Together these used 2.6 vCPU-hours."]}}